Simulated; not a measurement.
{"material": "P4/mmm NbRu(101) on F-43m NbRuSb(110)", "family": "metals on semiconductors and insulators", "design": {"substrate": "NbRuSb", "film": "NbRu", "fit": 1}, "method": "One abrupt interface between two stoichiometric slabs in vacuum, at 0 K, with the film strained to the substrate. Indices are on the axes of each space group's standard setting. Each crystal was relaxed beforehand in r²SCAN+rVV10 in VASP. The learned potential PET-MAD ranked its faces and endings, and with D3 chose the arrangement, and but for magnetic metals and some other magnets set the film's thinning and inner displacements and each slab's far face, which DFT holds as they are. r²SCAN+rVV10 in our DFT code (PAW, 480 eV, dipole correction) relaxed up to 6 Å on each side of the interface, and the same atoms of each slab alone, for up to three pairs of endings. The values are those of the pair with the highest work of separation less the cost of its two cuts, which is the potential's less what the bare slabs gain in DFT. Band edges are those of the unstrained bulk crystals in HSE06, plus any spin–orbit shift from r²SCAN in VASP, lined up by the atoms' potentials in each slab's middle, and followed to the interface along any field there.", "check_against_measurements": {"summary": "The barriers were compared with published measurements on 249 pairs, whatever face was measured and with a pair's two barriers related by its measured gap, and were 0.45 eV off for electrons and 0.53 for holes (root mean square), with the largest misses on wide gaps. Their differences between two substrates under one metal beat predicting none, though for electrons only narrowly without the gaps of over 5 eV, but those between two metals on one substrate didn't: they were 0.44 eV off against 0.38, though 70% of those measured at 0.2 eV or more had the right sign. The works were compared with those of 62 pairs, mostly from liquid drops on ceramics or glass and then raised by 28% (the median by which the solid metals' calculated surface energies exceed their liquids' measured surface tensions), and were 0.76 J/m² too high on average, most of all on nitrides, SiC and diamond, and their differences were worse than predicting none (1.04 against 0.54 J/m²). The dipole is unchecked. Where two metals' barriers were calculated to differ by 0.65 eV or more, the measured difference was typically a third of that, so a ranking of metals is the calculation's, and may not hold in real contacts. The 25 electron barriers that were calculated at 0.6 eV or less, with 1.5 eV or more for holes, were 0.5 eV too low on average. About a fifth of the library was added after this comparison: most of its magnets, ordered alloys and semimetals, every crystal of over 24 atoms, and those with Pr, Nd or a noble gas. Eleven electron barriers with those metals, seven of them Cr's, were then 0.77 eV off, or 0.43 without Cr on BN, which was 2.2 eV too low. Three more were stopped unfinished.", "properties": {"electron barrier": {"bar": "missed, with an error in a change of substrate of 0.63 eV, against a bar of 0.40 and 1.31 for predicting no change", "least_change_taken_as_resolved": "0.65 eV"}, "hole barrier": {"bar": "missed, with an error in a change of substrate of 0.80 eV, against a bar of 0.40 and 1.71 for predicting no change", "least_change_taken_as_resolved": "0.8 eV"}}, "failed": {"a barrier's change between two metals on one substrate": "an error of 0.44 eV, against a bar of 0.40 and 0.38 for predicting no change", "work of separation": "an error in a change of 1.04 J/m², against a bar of 0.45 and 0.54 for predicting no change"}}, "known_limit": "Against measurements of liquid metals on crystals with a gap, this method's works of separation did worse than predicting no change. They are those of ideal, clean faces, and can be many times the measured ones, above all on diamond, SiC and nitrides. Our DFT code often warns that a k-mesh, which is shifted off Γ, lacks the crystal's symmetry. For 107 bulk crystals with that warning, the HSE06 gaps were within 0.1 eV of VASP's. Its effect on the slabs is untested.", "warnings": ["Nothing tests how far the two crystals would react in time, or whether this interface could be grown. Other faces, endings or oxygen contents can give very different values."], "caution": "Some of these results are doubtful; see the notes after them.", "substrate": {"formula": "NbRuSb", "space_group": "F-43m", "lattice_lengths_A": [6.15, 6.15, 6.15], "face": "(110)", "cells_in_the_ending": 1, "outer_planes_before_relaxing": "NbRuSb, NbRuSb at 2.2 Å", "on_the_relaxed_bare_face": "each element's outermost atom lies at a depth of 0.0 Å for Sb, 0.4 Å for Nb and 0.4 Å for Ru", "hse06_gap_eV": 0.99, "r2scan_rvv10_gap_without_spin_orbit_coupling_eV": 0.56, "spin_orbit_coupling_included": true, "bare_ionisation_energy_eV": 4.67, "bare_electron_affinity_eV": 3.68}, "film": {"formula": "NbRu", "space_group": "P4/mmm", "lattice_lengths_A": [3.039, 3.039, 3.399], "face": "(101)", "cells_in_the_ending": 1, "outer_planes_before_relaxing": "NbRu, NbRu at 2.3 Å", "on_the_relaxed_bare_face": "each element's outermost atom lies at a depth of 0.0 Å for Nb and 0.3 Å for Ru", "note": "The lattice lengths are the unstrained crystal's, and the bare levels the strained film's.", "bare_work_function_eV": 4.62}, "fit": "2 cells of NbRu(101) on 1 of NbRuSb(110), with [10-1] along [1-10], in 26.7 Å² and 57 atoms; the film is strained by +1.2% and −4.6% in the plane and +2.4% along its normal", "values": {"electron_barrier_eV": 0.08, "hole_barrier_eV": 0.91, "work_of_separation_J_per_m2": 4.25, "shortest_distance_across_A": 2.65, "interface_dipole_eV": 0.86}, "standard_errors": {"electron_barrier_eV": 0.2, "hole_barrier_eV": 0.2, "interface_dipole_eV": 0.2}, "definitions": {"electron_barrier_eV": "The substrate's conduction edge less the Fermi level.", "hole_barrier_eV": "The Fermi level less the substrate's valence edge.", "work_of_separation_J_per_m2": "The energy to part the interface into two relaxed slabs, with the film still strained.", "shortest_distance_across_A": "The shortest distance between an atom of the substrate and one of the film.", "interface_dipole_eV": "How far joining raises the film's levels against the substrate's, from where a common vacuum level puts them.", "standard_errors": "Rough allowances for tied endings, a field in a slab, charge in r²SCAN's bands or a semimetal's gap on the k-mesh. They aren't statistical, and leave out the method's own error."}, "search": ["the learned potential PET-MAD, with D3's dispersion, relaxed 32 placings, and has a work of separation of 4.21 J/m² for this one", "NbRuSb ends, before relaxing and in one cell of its face, in NbRuSb, NbRuSb at 2.2 Å", "NbRu ends, before relaxing and in one cell of its face, in NbRu, NbRu at 2.3 Å"], "other_endings": [], "bonding": "shortest distance across 2.65 Å (Nb–Ru, the film's atom first); contacts within 1.17 times their covalent radii and 0.7 Å of both atoms' shortest: Nb–Ru 7.5 per nm² at 2.65–2.69 Å, Ru–Nb 7.5 per nm² at 2.68–2.79 Å, Ru–Sb 7.5 per nm² at 2.73–2.81 Å, Ru–Ru 7.5 per nm² at 3.09–3.10 Å, Nb–Sb 7.5 per nm² at 3.12–3.13 Å, Nb–Nb 7.5 per nm² at 3.16 Å", "structure": {"cell_A": [[4.349, 0.0, 0.0], [0.0, 6.15, 0.0], [0.0, 0.0, 50.4]], "symbols": "Nb Ru Sb Nb Ru Sb Nb Ru Sb Nb Ru Sb Nb Ru Sb Nb Ru Sb Nb Ru Sb Nb Ru Sb Nb Ru Sb Nb Ru Sb Nb Ru Sb Nb Ru Nb Ru Nb Ru Nb Ru Nb Ru Nb Ru Nb Ru Nb Ru Nb Ru Nb Ru Nb Ru Nb Ru", "substrate_atoms": 33, "positions_from_the_learned_potential_A": [[4.35, 0.06, 7.64], [2.18, 1.54, 7.66], [4.35, 3.19, 7.35], [2.17, 3.06, 9.61], [0.0, 4.67, 9.67], [2.17, 6.14, 9.73], [0.0, 0.01, 11.87], [2.17, 1.54, 11.87], [4.35, 3.08, 11.82], [2.17, 3.07, 14.02], [0.0, 4.61, 14.02], [2.17, 0.0, 14.02], [0.0, 0.0, 16.19], [2.17, 1.54, 16.19], [0.0, 3.07, 16.19], [2.17, 3.07, 18.36], [0.0, 4.61, 18.36], [2.17, 0.0, 18.36], [0.0, 0.0, 20.54], [2.17, 1.54, 20.54], [0.0, 3.07, 20.54], [2.17, 3.07, 22.71], [0.0, 4.61, 22.71], [2.17, 0.0, 22.71], [0.0, 6.14, 24.87], [2.17, 1.53, 24.9], [4.35, 3.05, 24.86], [2.18, 3.04, 27.03], [4.35, 4.58, 27.02], [2.17, 6.14, 27.05], [4.35, 6.11, 29.15], [2.18, 1.49, 29.31], [0.0, 3.12, 29.19], [0.69, 0.03, 43.05], [2.87, 1.57, 42.81], [2.87, 0.03, 40.67], [0.7, 1.57, 40.78], [0.64, 0.03, 38.39], [2.81, 1.57, 38.39], [2.73, 0.03, 36.0], [0.6, 1.57, 36.22], [0.06, 0.06, 33.88], [2.19, 1.62, 33.54], [2.17, 6.14, 31.48], [4.34, 1.54, 31.52], [0.69, 3.11, 43.05], [2.87, 4.64, 42.81], [2.87, 3.11, 40.67], [0.7, 4.65, 40.78], [0.64, 3.11, 38.39], [2.81, 4.64, 38.39], [2.73, 3.1, 36.0], [0.58, 4.64, 36.23], [0.05, 3.13, 33.87], [2.2, 4.65, 33.63], [2.17, 3.17, 31.38], [4.35, 4.67, 31.48]], "relaxed_positions_A": [[4.35, 0.06, 7.64], [2.18, 1.54, 7.66], [4.35, 3.19, 7.35], [2.17, 3.06, 9.61], [0.0, 4.67, 9.67], [2.17, 6.14, 9.73], [0.0, 0.01, 11.87], [2.17, 1.54, 11.87], [4.35, 3.08, 11.82], [2.17, 3.07, 14.02], [0.0, 4.61, 14.02], [2.17, 0.0, 14.02], [0.0, 0.0, 16.19], [2.17, 1.54, 16.19], [0.0, 3.07, 16.19], [2.17, 3.07, 18.36], [0.0, 4.61, 18.36], [2.17, 0.0, 18.36], [0.0, 0.0, 20.54], [2.17, 1.54, 20.54], [0.0, 3.07, 20.54], [2.17, 3.07, 22.71], [0.0, 4.61, 22.71], [2.17, 0.0, 22.71], [-0.0, 6.14, 24.88], [2.17, 1.53, 24.91], [4.35, 3.06, 24.87], [2.17, 3.06, 27.06], [4.35, 4.59, 27.03], [2.17, 6.14, 27.07], [4.35, 6.11, 29.21], [2.17, 1.48, 29.32], [-0.0, 3.11, 29.21], [0.69, 0.03, 43.08], [2.87, 1.56, 42.84], [2.86, 0.03, 40.7], [0.69, 1.57, 40.81], [0.63, 0.03, 38.43], [2.8, 1.56, 38.43], [2.73, 0.02, 35.97], [0.6, 1.57, 36.28], [0.07, 0.03, 33.93], [2.21, 1.56, 33.59], [2.17, 6.13, 31.51], [4.34, 1.52, 31.53], [0.69, 3.1, 43.08], [2.87, 4.64, 42.84], [2.86, 3.1, 40.7], [0.69, 4.64, 40.81], [0.63, 3.1, 38.43], [2.8, 4.64, 38.43], [2.73, 3.1, 35.97], [0.59, 4.64, 36.29], [0.08, 3.09, 33.92], [2.21, 4.63, 33.64], [2.17, 3.13, 31.45], [4.33, 4.65, 31.46]], "largest_force_eV_per_A": 0.027}, "notes_on_the_results": {"warnings": ["Alone, the slab of NbRuSb has states deep in its gap, as a face that isn't fully reconstructed does. Its bare levels, the dipole and the work may therefore be far from a real surface's, and so may the line-up where the crystals hardly bond.", "The Fermi level has reached r²SCAN's own conduction band, whose carriers hold it back, so the barriers are less sure. The edges are read just behind the relaxed atoms."]}, "run_times": ["structure search with the learned potential PET-MAD and D3 (57 atoms): 83 s on 16 vCPUs (Intel Xeon).", "r²SCAN+rVV10 potentials and edges of a bulk crystal in our DFT code (3 atoms): 7 s on 16 vCPUs (Intel Xeon).", "HSE06 band edges of a bulk crystal in our DFT code (3 atoms): 9 s on 16 vCPUs (AMD EPYC).", "r²SCAN+rVV10 relaxation of a slab in our DFT code, 3 runs (24 to 57 atoms): 56 to 391 s each on 16 vCPUs (Intel Xeon).", "r²SCAN+rVV10 single point of a slab in our DFT code, 3 runs (24 to 57 atoms): 60 to 242 s each on 16 vCPUs (Intel Xeon)."]}